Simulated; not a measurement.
{"series": "Core-level shifts of the host's atoms around a guest on a site of O in hexagonal La₂O₃", "what_changes": "the guest and the charge, and with them at times the shape or the kind of site", "about": "These values are gathered from the members' own records, and the series may have further members that aren't given here. A pair of members is compared in the methods that have both. The methods disagree on it if two put it in opposite orders, each by more than any stated margin, and it's otherwise too close to tell if one is within that margin. Signs are counted likewise. A percentage is null where the mean size is within the margin. Agreement between methods doesn't show that they're right.", "quantities": [{"quantity": "the O 1s shift of any O that is bonded to H, or else of the defect's own O, or else of the one whose bonds it changes most, or if our count of bonds finds none, of the one within 5.5 Å that has the largest initial-state shift, against its own site in the perfect crystal (or, if it's on none, the mean of the sites), in eV", "methods_and_checks": ["Each is a ΔSCF shift in VASP, with a whole core hole, on r²SCAN's structure in a cell of 120 sites, and is positive for a higher binding energy. A small v is a vacancy. This method missed its lab check: r²SCAN's shifts of hosts' atoms were a mean 56% off those measured for the same bonds at surfaces, at interfaces and in films, mostly too large at charged defects and too small at neutral ones, and its shifts of guests were 89% off. That of Si–H in silicon had the wrong sign, and no metal's line was checked."], "members": [{"member": "C_O(-2)", "note": "The O is on or near a site of its own, 3.2 Å from the nearest part of the defect, and has 4 La at 2.33 to 2.39 Å. It was chosen for its initial-state shift. The site of O that holds C is of kind 1 of 2, which has 6 La at 2.73 Å in the perfect crystal.", "r²SCAN": -0.34, "HSE06": -0.36, "PBEsol": -0.32}, {"member": "F_O(+1)", "note": "The O is on or near a site of its own, 5.1 Å from the nearest part of the defect, and has 4 La at 2.31 to 2.46 Å. It was chosen for its initial-state shift. The site of O that holds F is of kind 1 of 2, which has 6 La at 2.73 Å in the perfect crystal.", "r²SCAN": 0.21, "HSE06": 0.21, "PBEsol": 0.2}, {"member": "N_O(-1)", "note": "The O is on or near a site of its own, 3.2 Å from the nearest part of the defect, and has 6 La at 2.65 to 2.81 Å and 1 N at 3.24 Å. It was chosen for its initial-state shift. The site of O that holds N is of kind 2 of 2, which has 4 La at 2.37 to 2.45 Å in the perfect crystal.", "r²SCAN": -0.13, "HSE06": -0.14, "PBEsol": -0.13}], "agreement": {"margin": 0.1, "all methods": {"on_each_member's_sign": {"agree": 3, "disagree": 0}, "on_each_pair's_order": {"agree": 3, "disagree": 0}}, "HSE06 against r²SCAN": {"on_each_member's_sign": {"agree": 3, "disagree": 0}, "on_each_pair's_order": {"agree": 3, "disagree": 0}, "mean_difference": -0.01, "mean_absolute_difference_as_percent_of_the_mean_size": 4.4, "mean_absolute_difference_in_changes_between_members_as_percent_of_their_mean_size": 3.6}, "PBEsol against r²SCAN": {"on_each_member's_sign": {"agree": 3, "disagree": 0}, "on_each_pair's_order": {"agree": 3, "disagree": 0}, "mean_difference": 0.00333, "mean_absolute_difference_as_percent_of_the_mean_size": 4.4, "mean_absolute_difference_in_changes_between_members_as_percent_of_their_mean_size": 5.5}}}]}